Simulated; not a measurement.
{"material": "F-43m InAs(110) on P-3m1 CaMg₂Bi₂(0001)", "family": "junctions of semiconductors and insulators", "design": {"substrate": "CaMg2Bi2", "film": "InAs", "fit": 1}, "method": "One abrupt interface between two stoichiometric slabs in vacuum, at 0 K, with the film strained to the substrate. Indices are on the axes of each space group's standard setting. Each crystal was relaxed beforehand in r²SCAN+rVV10 in VASP. The learned potential PET-MAD ranked its faces and endings, and with D3 chose the arrangement, and but for magnetic metals and some other magnets set the film's thinning and inner displacements and each slab's far face, which DFT holds as they are. r²SCAN+rVV10 in our DFT code (PAW, 480 eV, dipole correction) relaxed up to 6 Å on each side of the interface, and the same atoms of each slab alone, for up to three pairs of endings. The values are those of the pair with the highest work of separation less the cost of its two cuts, which is the potential's less what the bare slabs gain in DFT. Band edges are those of the unstrained bulk crystals in HSE06, plus any spin–orbit shift, lined up by the atoms' potentials in each slab's middle, and followed to the interface along any field there. The spin–orbit shifts of CaMg₂Bi₂ and InAs are HSE06's own, on that build. They're how far the whole zone's edges move, against the mean potential, when the coupling is turned on.", "check_against_measurements": {"summary": "The valence offsets were compared with published measurements on 103 pairs, whatever face was measured, and the conduction offsets on 40, many of them derived from measured gaps. They were 0.91 and 0.93 eV off (root mean square). Half of the valence offsets were within 0.38 eV, but 19 missed by over 1 eV, and the worst by 3.9 eV. Sorted afterwards, those with a face that is said to be made neutral by a partly filled plane, or with a warning of a field, did no better than predicting no change, and those with a gap of over 6 eV were about 1.2 eV off. The work and the dipole are unchecked. About a fifth of the library was added after this comparison: most of its magnets, ordered alloys and semimetals, every crystal of over 24 atoms, and those with Pr, Nd or a noble gas.", "properties": {"valence offset": {"bar": "missed, with a mean error in a change of 0.92 eV, against a bar of 0.35 and 1.76 for predicting no change", "least_change_taken_as_resolved": "0.95 eV"}, "conduction offset": {"bar": "missed, with a mean error in a change of 0.70 eV, against a bar of 0.35 and 1.42 for predicting no change", "least_change_taken_as_resolved": "0.95 eV"}}}, "known_limit": "Our DFT code often warns that a k-mesh, which is shifted off Γ, lacks the crystal's symmetry. For 107 bulk crystals with that warning, the HSE06 gaps were within 0.1 eV of VASP's. Its effect on the slabs is untested.", "warnings": ["Nothing tests how far the two crystals would react in time, or whether this interface could be grown. Other faces, endings or oxygen contents can give very different values."], "caution": "Some of these results are doubtful; see the notes after them.", "substrate": {"formula": "CaMg2Bi2", "space_group": "P-3m1", "lattice_lengths_A": [4.734, 4.734, 7.651], "face": "(0001)", "cells_in_the_ending": 1, "outer_planes_before_relaxing": "Mg, Bi at 1.0 Å, Ca at 2.8 Å", "on_the_relaxed_bare_face": "each element's outermost atom lies at a depth of 0.0 Å for Mg, 0.6 Å for Bi and 2.6 Å for Ca", "hse06_gap_eV": 0.5, "r2scan_rvv10_gap_without_spin_orbit_coupling_eV": 1.05, "spin_orbit_coupling_included": true, "bare_ionisation_energy_eV": 3.22, "bare_electron_affinity_eV": 2.72}, "film": {"formula": "InAs", "space_group": "F-43m", "lattice_lengths_A": [6.088, 6.088, 6.088], "face": "(110)", "cells_in_the_ending": 1, "outer_planes_before_relaxing": "InAs, InAs at 2.2 Å", "on_the_relaxed_bare_face": "each element's outermost atom lies at a depth of 0.0 Å for As and 0.8 Å for In", "note": "The lattice lengths are the unstrained crystal's, and the bare levels the strained film's.", "hse06_gap_eV": 0.27, "r2scan_rvv10_gap_without_spin_orbit_coupling_eV": 0.12, "spin_orbit_coupling_included": true, "bare_ionisation_energy_eV": 5.01, "bare_electron_affinity_eV": 4.73}, "fit": "4 cells of InAs(110) on 5 of CaMg₂Bi₂(0001), with [1-10] along [1-100], in 97.0 Å² and 163 atoms; the film is strained by −2.8% and −4.8% in the plane and +2.9% along its normal", "values": {"valence_offset_eV": null, "conduction_offset_eV": null, "work_of_separation_J_per_m2": 0.72, "shortest_distance_across_A": 2.56, "interface_dipole_eV": null, "alignment": null}, "standard_errors": {"valence_offset_eV": null, "conduction_offset_eV": null, "interface_dipole_eV": null}, "definitions": {"valence_offset_eV": "The film's valence edge less the substrate's.", "conduction_offset_eV": "The film's conduction edge less the substrate's.", "work_of_separation_J_per_m2": "The energy to part the interface into two relaxed slabs, with the film still strained.", "shortest_distance_across_A": "The shortest distance between an atom of the substrate and one of the film.", "interface_dipole_eV": "How far joining raises the film's levels against the substrate's, from where a common vacuum level puts them.", "standard_errors": "Rough allowances for tied endings, a field in a slab, charge in r²SCAN's bands or a semimetal's gap on the k-mesh. They aren't statistical, and leave out the method's own error."}, "search": ["the learned potential PET-MAD, with D3's dispersion, relaxed 32 placings, and has a work of separation of 0.79 J/m² for this one", "CaMg₂Bi₂ ends, before relaxing and in one cell of its face, in Mg, Bi at 1.0 Å, Ca at 2.8 Å", "InAs ends, before relaxing and in one cell of its face, in InAs, InAs at 2.2 Å"], "other_endings": [], "bonding": "shortest distance across 2.56 Å (As–Mg, the film's atom first); contacts within 1.17 times their covalent radii and 0.7 Å of both atoms' shortest: As–Mg 5.2 per nm² at 2.56–3.04 Å, In–Bi 3.1 per nm² at 3.03–3.15 Å, In–Mg 1.0 per nm² at 3.19 Å", "structure": {"cell_A": [[0.0, 8.2, 0.0], [-11.835, -4.1, 0.0], [0.0, 0.0, 60.48]], "symbols": "Mg Bi Ca Bi Mg Mg Bi Ca Bi Mg Mg Bi Ca Bi Mg Mg Bi Ca Bi Mg Mg Bi Ca Bi Mg Mg Bi Ca Bi Mg Mg Bi Ca Bi Mg Mg Bi Ca Bi Mg Mg Bi Ca Bi Mg Mg Bi Ca Bi Mg Mg Bi Ca Bi Mg Mg Bi Ca Bi Mg Mg Bi Ca Bi Mg Mg Bi Ca Bi Mg Mg Bi Ca Bi Mg In As In As In As In As In As In As In As In As In As In As In As In As In As In As In As In As In As In As In As In As In As In As In As In As In As In As In As In As In As In As In As In As In As In As In As In As In As In As In As In As In As In As In As In As", "substrate_atoms": 75, "positions_from_the_learned_potential_A": [[-7.1, 1.37, 7.5], [-9.47, 2.74, 8.12], [-9.46, 0.0, 10.09], [-7.1, 1.37, 11.95], [-9.47, 2.73, 12.94], [-7.1, 1.37, 14.91], [-9.47, 2.73, 15.91], [-9.47, -0.0, 17.75], [-7.1, 1.37, 19.6], [-9.47, 2.73, 20.59], [-7.1, 1.37, 22.56], [-9.46, 2.73, 23.57], [-9.46, 0.05, 25.49], [-6.93, 1.37, 27.17], [-9.17, 2.87, 28.02], [-2.37, 1.37, 7.5], [-4.73, 2.74, 8.12], [-4.73, 0.0, 10.09], [-2.37, 1.37, 11.95], [-4.73, 2.73, 12.94], [-2.37, 1.37, 14.91], [-4.73, 2.73, 15.91], [-4.73, -0.0, 17.75], [-2.37, 1.37, 19.6], [-4.73, 2.73, 20.59], [-2.37, 1.37, 22.56], [-4.74, 2.75, 23.54], [-4.78, -0.03, 25.35], [-2.39, 1.34, 26.8], [-4.54, 2.68, 28.09], [-4.74, 5.47, 7.5], [-7.1, -1.36, 8.12], [-7.1, 4.1, 10.09], [-4.73, 5.47, 11.95], [-7.1, -1.37, 12.94], [-4.73, 5.47, 14.91], [-7.1, -1.37, 15.91], [-7.1, 4.1, 17.75], [-4.73, 5.47, 19.6], [-7.1, -1.37, 20.59], [-4.73, 5.47, 22.56], [-7.12, -1.38, 23.57], [-7.08, 4.1, 25.45], [-4.84, 5.52, 27.53], [-7.36, -1.25, 28.28], [-9.47, -2.73, 7.5], [-11.83, -1.36, 8.12], [-11.83, 4.1, 10.09], [-9.47, -2.73, 11.95], [-11.84, -1.37, 12.94], [-9.47, -2.73, 14.91], [-11.84, -1.37, 15.91], [0.0, 0.0, 17.75], [-9.47, -2.73, 19.6], [-11.84, -1.37, 20.59], [-9.47, -2.73, 22.56], [-11.82, -1.35, 23.55], [-11.8, 4.06, 25.39], [-9.84, -2.61, 27.4], [-0.63, 2.72, 28.48], [-0.0, 5.47, 7.5], [-2.37, 6.84, 8.12], [-2.36, 4.1, 10.09], [-11.84, 1.37, 11.95], [-2.37, 6.83, 12.94], [-11.84, 1.37, 14.91], [-2.37, 6.83, 15.91], [-2.37, 4.1, 17.75], [-11.84, 1.37, 19.6], [-2.37, 6.83, 20.59], [-11.84, 1.37, 22.56], [-2.36, 6.82, 23.56], [-2.35, 4.13, 25.4], [-11.69, 1.3, 27.68], [-2.25, 7.01, 28.09], [-9.81, 1.14, 52.21], [-8.46, -0.91, 52.98], [-7.32, -0.91, 50.58], [-5.75, 1.14, 50.42], [-10.24, 1.14, 48.22], [-8.66, -0.91, 48.29], [-7.3, -0.91, 46.05], [-5.74, 1.14, 46.05], [-4.35, 5.24, 43.83], [-8.7, -0.91, 43.83], [-7.3, -0.91, 41.62], [-5.74, 5.24, 41.62], [-10.26, 1.14, 39.4], [-8.7, -0.91, 39.4], [-7.3, -0.91, 37.19], [-5.74, 1.14, 37.19], [-10.28, 1.11, 34.96], [-8.71, -0.93, 35.0], [-7.32, -0.92, 32.81], [-5.79, 1.17, 32.92], [-10.28, 1.2, 30.51], [-8.52, -0.75, 30.55], [-3.89, 1.14, 52.21], [-2.54, 7.29, 52.98], [-1.4, 7.29, 50.58], [-11.66, -2.96, 50.42], [-4.32, 1.14, 48.22], [-2.75, -0.91, 48.29], [-1.39, 7.29, 46.05], [-11.66, -2.96, 46.05], [-10.26, 1.14, 43.83], [-2.78, -0.91, 43.83], [-1.39, 7.29, 41.62], [-11.66, 1.14, 41.62], [-4.35, 1.14, 39.4], [-2.78, -0.91, 39.4], [-1.39, 7.29, 37.19], [-11.66, -2.96, 37.19], [-4.29, 1.15, 35.06], [-2.76, -0.92, 34.97], [-1.29, 7.29, 32.82], [-11.64, -2.91, 32.64], [-4.06, 1.11, 31.05], [-2.67, 7.25, 30.6], [-9.81, -2.96, 52.21], [-8.46, 3.19, 52.98], [-7.32, 3.19, 50.58], [-5.75, 5.24, 50.42], [-10.24, -2.96, 48.22], [-8.66, 3.19, 48.29], [-7.3, 3.19, 46.05], [-5.74, 5.24, 46.05], [-4.35, 1.14, 43.83], [-8.7, 3.19, 43.83], [-7.3, 3.19, 41.62], [-5.74, 1.14, 41.62], [-10.26, -2.96, 39.4], [-8.7, 3.19, 39.4], [-7.3, 3.19, 37.19], [-5.74, 5.24, 37.19], [-10.32, -2.94, 34.93], [-8.76, 3.2, 35.0], [-7.38, 3.2, 32.81], [-5.76, 5.21, 32.7], [-9.99, -2.86, 30.53], [-8.57, 3.2, 30.51], [-3.89, 5.24, 52.21], [-2.54, 3.19, 52.98], [-1.4, 3.19, 50.58], [-11.66, 1.14, 50.42], [-4.32, 5.24, 48.22], [-2.75, 3.19, 48.29], [-1.39, 3.19, 46.05], [-11.66, 1.14, 46.05], [-10.26, -2.96, 43.83], [-2.78, 3.19, 43.83], [-1.39, 3.19, 41.62], [-11.66, -2.96, 41.62], [-4.35, 5.24, 39.4], [-2.78, 3.19, 39.4], [-1.39, 3.19, 37.19], [-11.66, 1.14, 37.19], [-4.37, 5.25, 34.94], [-2.78, 3.22, 34.98], [-1.46, 3.18, 32.73], [-11.67, 1.08, 32.72], [-4.32, 5.26, 30.51], [-2.68, 3.18, 30.34]], "relaxed_positions_A": [[-7.1, 1.37, 7.5], [-9.47, 2.74, 8.12], [-9.46, 0.0, 10.09], [-7.1, 1.37, 11.95], [-9.47, 2.73, 12.94], [-7.1, 1.37, 14.91], [-9.47, 2.73, 15.91], [-9.47, 0.0, 17.75], [-7.1, 1.37, 19.6], [-9.47, 2.73, 20.59], [-7.1, 1.37, 22.56], [-9.46, 2.73, 23.58], [-9.47, 0.04, 25.47], [-6.94, 1.36, 27.16], [-9.16, 2.87, 28.01], [-2.37, 1.37, 7.5], [-4.73, 2.74, 8.12], [-4.73, 0.0, 10.09], [-2.37, 1.37, 11.95], [-4.73, 2.73, 12.94], [-2.37, 1.37, 14.91], [-4.73, 2.73, 15.91], [-4.73, 0.0, 17.75], [-2.37, 1.37, 19.6], [-4.73, 2.73, 20.59], [-2.37, 1.37, 22.56], [-4.73, 2.75, 23.54], [-4.78, -0.03, 25.33], [-2.4, 1.34, 26.81], [-4.56, 2.67, 28.07], [-4.74, 5.47, 7.5], [-7.1, -1.36, 8.12], [-7.1, 4.1, 10.09], [-4.73, 5.47, 11.95], [-7.1, -1.37, 12.94], [-4.73, 5.47, 14.91], [-7.1, -1.37, 15.91], [-7.1, 4.1, 17.75], [-4.73, 5.47, 19.6], [-7.1, -1.37, 20.59], [-4.73, 5.47, 22.56], [-7.13, -1.39, 23.58], [-7.06, 4.08, 25.42], [-4.85, 5.51, 27.53], [-7.35, -1.26, 28.29], [-9.47, -2.73, 7.5], [-11.83, -1.36, 8.12], [-11.83, 4.1, 10.09], [-9.47, -2.73, 11.95], [-11.84, -1.37, 12.94], [-9.47, -2.73, 14.91], [-11.84, -1.37, 15.91], [0.0, 0.0, 17.75], [-9.47, -2.73, 19.6], [-11.84, -1.37, 20.59], [-9.47, -2.73, 22.56], [-11.82, -1.35, 23.55], [-11.81, 4.08, 25.37], [-9.84, -2.62, 27.38], [-0.62, 2.72, 28.48], [-0.0, 5.47, 7.5], [-2.37, 6.84, 8.12], [-2.36, 4.1, 10.09], [-11.84, 1.37, 11.95], [-2.37, 6.83, 12.94], [-11.84, 1.37, 14.91], [-2.37, 6.83, 15.91], [-2.37, 4.1, 17.75], [-11.84, 1.37, 19.6], [-2.37, 6.83, 20.59], [-11.84, 1.37, 22.56], [-2.36, 6.81, 23.57], [-2.35, 4.11, 25.37], [-11.68, 1.31, 27.7], [-2.25, 7.01, 28.1], [-9.82, 1.15, 52.24], [-8.47, -0.9, 53.0], [-7.33, -0.9, 50.6], [-5.75, 1.15, 50.45], [-10.25, 1.15, 48.25], [-8.67, -0.9, 48.31], [-7.31, -0.9, 46.07], [-5.75, 1.15, 46.07], [-4.35, 5.24, 43.86], [-8.71, -0.9, 43.86], [-7.31, -0.9, 41.64], [-5.75, 5.25, 41.64], [-10.27, 1.15, 39.43], [-8.71, -0.9, 39.43], [-7.31, -0.9, 37.21], [-5.75, 1.15, 37.21], [-10.29, 1.11, 34.97], [-8.71, -0.93, 35.02], [-7.32, -0.91, 32.81], [-5.78, 1.17, 32.93], [-10.29, 1.21, 30.49], [-8.54, -0.75, 30.55], [-3.9, 1.15, 52.24], [-2.55, 7.3, 53.0], [-1.41, 7.3, 50.6], [-11.67, -2.95, 50.45], [-4.33, 1.15, 48.25], [-2.75, -0.9, 48.31], [-1.4, 7.29, 46.07], [-11.67, -2.95, 46.07], [-10.27, 1.15, 43.86], [-2.79, -0.9, 43.86], [-1.4, 7.29, 41.64], [-11.67, 1.15, 41.64], [-4.35, 1.15, 39.43], [-2.79, -0.9, 39.43], [-1.4, 7.29, 37.21], [-11.67, -2.95, 37.21], [-4.3, 1.15, 35.06], [-2.77, -0.92, 34.99], [-1.3, 7.3, 32.83], [-11.64, -2.9, 32.65], [-4.06, 1.12, 31.04], [-2.67, 7.25, 30.61], [-9.82, -2.95, 52.24], [-8.47, 3.2, 53.0], [-7.33, 3.2, 50.6], [-5.75, 5.25, 50.45], [-10.25, -2.95, 48.25], [-8.67, 3.2, 48.31], [-7.31, 3.2, 46.07], [-5.75, 5.25, 46.07], [-4.35, 1.15, 43.86], [-8.71, 3.2, 43.86], [-7.31, 3.2, 41.64], [-5.75, 1.15, 41.64], [-10.27, -2.95, 39.43], [-8.71, 3.2, 39.43], [-7.31, 3.2, 37.21], [-5.75, 5.25, 37.21], [-10.33, -2.94, 34.94], [-8.76, 3.2, 35.03], [-7.39, 3.2, 32.82], [-5.77, 5.21, 32.71], [-9.99, -2.88, 30.52], [-8.55, 3.19, 30.52], [-3.9, 5.25, 52.24], [-2.55, 3.2, 53.0], [-1.41, 3.2, 50.6], [-11.67, 1.15, 50.45], [-4.33, 5.25, 48.25], [-2.75, 3.2, 48.31], [-1.4, 3.2, 46.07], [-11.67, 1.15, 46.07], [-10.27, -2.95, 43.86], [-2.79, 3.2, 43.86], [-1.4, 3.2, 41.64], [-11.67, -2.95, 41.64], [-4.35, 5.24, 39.43], [-2.79, 3.2, 39.43], [-1.4, 3.2, 37.21], [-11.67, 1.15, 37.21], [-4.39, 5.25, 34.95], [-2.78, 3.22, 35.01], [-1.47, 3.18, 32.75], [-11.67, 1.09, 32.73], [-4.31, 5.25, 30.5], [-2.65, 3.18, 30.36]], "largest_force_eV_per_A": 0.031}, "notes_on_the_results": {"warnings": ["The comparison with measurements had no search of the whole zone, and took every spin–orbit shift from r²SCAN, so it doesn't test how the edges of CaMg₂Bi₂ and InAs are found here."], "why_null": "Values of valence_offset_eV, conduction_offset_eV, interface_dipole_eV and alignment that aren't known to be sound are left out."}, "run_times": ["structure search with the learned potential PET-MAD and D3 (163 atoms): 254 s on 16 vCPUs (AMD EPYC).", "r²SCAN+rVV10 potentials and edges of a bulk crystal in our DFT code, 2 runs (2 to 5 atoms): 4 to 5 s each on 16 vCPUs (AMD EPYC).", "HSE06 band edges of a bulk crystal in our DFT code, 2 runs (2 to 5 atoms): 6 to 15 s each on 16 vCPUs (AMD EPYC).", "r²SCAN+rVV10 relaxation of a slab in our DFT code, 3 runs (75 to 163 atoms): 58 to 466 s each on 16 vCPUs (Intel Xeon).", "r²SCAN+rVV10 single point of a slab in our DFT code, 3 runs (75 to 163 atoms): 147 to 1,016 s each on 16 vCPUs (Intel Xeon).", "HSE06 band edges of CaMg₂Bi₂, at listed points and over the zone, in our DFT code (5 atoms): 13 s on 16 vCPUs (AMD EPYC).", "HSE06 band edges of CaMg₂Bi₂ over the zone, without and with spin–orbit coupling, each started from r²SCAN, in our DFT code (5 atoms): 109 s on 16 vCPUs (Intel Xeon).", "HSE06 band edges of InAs, at listed points and over the zone, in our DFT code (2 atoms): 9 s on 16 vCPUs (AMD EPYC).", "HSE06 band edges of InAs over the zone, without and with spin–orbit coupling, each started from r²SCAN, in our DFT code (2 atoms): 99 s on 16 vCPUs (Intel Xeon)."]}